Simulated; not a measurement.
{"material": "amorphous As₂₆Si₅S₆₉", "family": "chalcogenide glasses", "design": {"Ge": 0, "As": 26, "Sb": 0, "Si": 5, "Ga": 0, "chalcogens": {"S": 100}}, "nominal_atomic_percent": {"As": 26, "Si": 5, "S": 69.0}, "method": "One small cell of this glass, which a learned potential quenched from the melt. r²SCAN-D3 in the DFT code relaxed the atoms without spin, in a cell whose volume the potential had set, and HSE06 was run on the result. A gap lies between a cell's highest filled and lowest empty levels at Γ. The gap without tail states leaves about four orbitals per hundred atoms out of each band. The formation energy is from the elements' crystals, with no correction. The quench is many orders of magnitude faster than any real melt's, and the glass has no hydrogen or pores, so a deposited film may be denser or lighter. This composition may crystallise or unmix when it is really melted. In tests r²SCAN-D3 lowered the potential's resting cells by 20 to 75 meV/atom, so the potential's structures are approximate.", "check_against_measurements": "None of these values has been checked against measurements.", "atoms_in_the_cell": {"As": 20, "S": 54, "Si": 4}, "shows_crystalline_order": false, "formation_energy_ev_per_atom": -0.139, "r2scan_gap_ev": 1.634, "r2scan_gap_without_tail_states_ev": 2.375, "hse06_gap_ev": 2.267, "hse06_gap_without_tail_states_ev": 3.052, "relaxation": {"converged": true, "steps": 21, "energy_change_ev": -2.84, "largest_force_left_ev_per_angstrom": 0.039}, "structure_from_the_learned_potential": {"cubic_cell_side_angstrom": 12.932, "positions_angstrom": {"As": [[1.817, 3.467, 1.208], [1.21, 5.433, 10.629], [9.347, 5.078, 9.078], [4.141, 7.211, 4.065], [9.831, 0.736, 12.802], [5.158, 12.781, 8.387], [12.433, 11.827, 8.957], [9.476, 5.527, 2.167], [8.195, 7.121, 8.113], [10.403, 11.041, 1.858], [7.06, 2.75, 12.31], [11.061, 2.631, 10.46], [5.982, 9.991, 5.269], [2.162, 10.66, 0.314], [0.458, 9.81, 3.116], [8.946, 1.944, 6.417], [9.358, 11.58, 7.369], [5.138, 3.479, 2.218], [12.385, 8.316, 9.702], [8.19, 6.652, 11.514]], "S": [[1.814, 12.203, 11.609], [1.161, 7.643, 11.018], [3.719, 2.296, 0.88], [8.319, 10.495, 2.623], [11.389, 10.586, 3.84], [5.114, 0.167, 10.659], [4.154, 11.501, 1.035], [2.103, 3.505, 3.487], [7.639, 4.431, 4.467], [9.678, 0.973, 9.587], [7.232, 10.854, 12.29], [9.082, 9.646, 6.139], [9.218, 2.94, 0.048], [8.052, 8.341, 10.0], [3.853, 4.824, 8.551], [10.282, 6.049, 10.87], [0.566, 9.866, 8.482], [9.403, 3.742, 3.608], [6.525, 1.676, 2.582], [6.513, 10.928, 8.519], [11.868, 3.314, 7.273], [4.155, 9.641, 11.031], [11.546, 5.257, 7.64], [0.756, 6.441, 3.945], [8.359, 12.791, 5.735], [1.938, 5.559, 8.446], [4.008, 5.348, 5.407], [0.871, 11.675, 1.877], [5.609, 9.438, 7.494], [10.669, 11.01, 10.181], [11.916, 1.246, 12.024], [8.15, 1.894, 8.584], [12.72, 8.478, 1.395], [11.667, 9.695, 11.371], [6.653, 0.902, 0.735], [10.038, 8.222, 7.258], [6.24, 7.824, 4.656], [9.325, 8.092, 0.461], [2.676, 5.562, 0.701], [11.56, 5.215, 1.276], [5.827, 8.442, 1.002], [2.967, 8.603, 5.453], [3.223, 5.26, 11.686], [7.234, 4.9, 10.21], [10.289, 0.374, 2.07], [4.832, 6.006, 7.191], [10.252, 7.067, 3.656], [11.529, 12.012, 6.883], [0.441, 4.409, 4.228], [6.446, 4.503, 0.671], [12.751, 2.453, 8.908], [3.766, 10.359, 4.831], [3.121, 11.781, 8.433], [7.021, 2.999, 5.774]], "Si": [[7.757, 9.404, 0.869], [5.285, 10.152, 12.78], [12.076, 6.825, 2.573], [3.541, 11.657, 10.505]]}}, "structure_relaxed_by_dft": {"cubic_cell_side_angstrom": 12.932, "positions_angstrom": {"As": [[1.462, 3.102, 1.696], [1.185, 5.16, 10.592], [9.826, 5.674, 8.872], [4.215, 7.008, 4.183], [9.666, 0.867, 0.252], [5.106, 0.118, 8.209], [12.698, 11.662, 8.656], [9.344, 5.502, 2.447], [8.379, 7.414, 7.86], [10.412, 11.209, 1.864], [6.903, 2.624, 12.537], [10.704, 2.567, 10.638], [5.954, 10.062, 5.157], [2.091, 10.655, 12.908], [0.507, 9.978, 2.942], [8.669, 1.916, 6.904], [9.362, 11.631, 7.232], [4.909, 3.407, 2.539], [12.821, 8.101, 9.302], [8.438, 6.996, 11.508]], "S": [[1.669, 12.257, 11.346], [1.791, 7.317, 10.278], [3.398, 1.982, 1.596], [8.272, 10.549, 2.434], [11.487, 10.685, 3.779], [4.867, 0.433, 10.457], [4.081, 11.501, 0.767], [1.762, 3.458, 3.934], [8.205, 4.681, 5.43], [9.424, 0.718, 9.948], [7.215, 11.124, 12.037], [9.123, 9.832, 5.866], [9.025, 3.05, 0.36], [7.898, 8.435, 9.801], [4.29, 4.718, 8.835], [10.523, 6.326, 10.888], [0.703, 9.685, 7.906], [9.673, 3.989, 4.152], [6.491, 1.827, 2.863], [6.5, 11.169, 8.225], [11.771, 3.155, 7.568], [4.167, 9.857, 10.674], [11.822, 5.166, 7.798], [0.591, 6.502, 4.105], [8.41, 0.026, 5.666], [2.333, 4.071, 8.916], [4.199, 5.36, 5.698], [0.76, 11.699, 1.481], [5.535, 9.612, 7.361], [11.101, 10.758, 10.066], [11.695, 1.289, 12.225], [7.729, 1.241, 8.932], [12.745, 8.426, 1.396], [12.353, 9.491, 11.037], [6.434, 0.921, 1.034], [10.175, 8.524, 7.047], [6.294, 7.958, 4.451], [9.411, 8.446, 0.023], [2.163, 5.198, 0.974], [11.396, 5.233, 1.469], [5.926, 8.535, 0.56], [3.034, 8.55, 5.383], [2.849, 4.66, 12.056], [8.46, 4.115, 9.092], [10.319, 0.491, 2.372], [4.442, 6.298, 7.583], [10.089, 7.363, 3.545], [11.518, 12.286, 6.835], [0.187, 4.528, 4.633], [5.88, 4.31, 0.691], [12.522, 2.244, 9.247], [3.765, 10.215, 4.485], [3.113, 11.962, 8.115], [6.993, 3.079, 5.861]], "Si": [[7.755, 9.648, 0.57], [5.29, 10.304, 12.436], [11.966, 6.899, 2.665], [3.41, 11.839, 10.215]]}}, "run_times": ["a learned potential's quench at 0.5 K/ps in LAMMPS, 4 melts to a run, 4 runs (400 atoms): 4,254 to 6,722 s each on 4 vCPUs (AMD EPYC, Intel Xeon).", "a learned potential's quench of 6 small cells in LAMMPS (78 atoms): 259 s on 4 vCPUs (AMD EPYC).", "r²SCAN-D3 relaxation, 6 runs (78 to 83 atoms): 149 to 314 s each on 16 vCPUs (AMD EPYC, Intel Xeon).", "r²SCAN-D3 single point, 6 runs (78 to 83 atoms): 10 to 14 s each on 16 vCPUs (AMD EPYC, Intel Xeon).", "HSE06 single point, 6 runs (78 to 83 atoms): 17 to 47 s each on 16 vCPUs (AMD EPYC, Intel Xeon)."]}